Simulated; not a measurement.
{"formula": "SbB2O4F", "space_group": "P3_2", "property": "surface energy and band edges", "of": {"face": "(1 0 -1 0)", "terminations": ["half a plane of O, with F at 0.42 Å beneath it as cut", "half a plane of O, with O at 0.83 Å and B at 1.08 Å beneath it as cut"]}, "method": {"name": "r²SCAN on a slab", "program": "dft"}, "notes": ["The cut leaves half of one plane on each side, and a face that ends in a whole plane can have very different values.", "The cut breaks 4.6 B–O (1.46 to 1.49 Å) and 3.5 Sb–O (2.18 to 2.27 Å) bonds per nm², for the two new faces together.", "The slab's two sides differ, so its energy and stress are their means, and any pair of numbers is in the order of the terminations.", "The slab is bare and stoichiometric. A learned potential (PET-OMat) chose its cut.", "The values leave out spin–orbit coupling.", "The remaining notes are on the crystal's structure and ground state.", "The gap in r²SCAN is typically 20 to 30% too narrow, by our tests.", "With spin–orbit coupling a gap in r²SCAN is usually too narrow, so it needn't be nearer the real one than the gap without."], "caution": "Some of these results are doubtful; see the notes after them.", "values": {"mean_surface_energy_J_per_m2": null, "ionisation_energy_eV": null, "electron_affinity_eV": null}, "structure": {"cell": {"a": 6.771, "c": 6.382}, "sites": [["Sb", "3a", 0.0338, 0.2754, 0], ["B", "3a", 0.0331, 0.3039, 0.4401], ["B", "3a", 0.5434, 0.3077, 0.993], ["O", "3a", 0.0711, 0.9003, 0.6349], ["O", "3a", 0.3132, 0.1435, 0.9247], ["O", "3a", 0.4546, 0.0521, 0.6129], ["O", "3a", 0.5547, 0.2884, 0.2202], ["F", "3a", 0.2252, 0.4737, 0.5441]], "relaxed_in": "r²SCAN", "starting_structure": "a guess, made by putting other elements into another crystal's structure, and relaxing or resizing it with learned potentials", "slab": {"atoms": 144, "thickness_A": 17.6, "surface_cell": {"a": 6.77, "b": 12.76, "gamma": 90.0}}}, "ground_state": {"method": "r²SCAN", "program": "dft", "energy_above_hull_meV_per_atom": 8, "magnetic_order": "none"}, "notes_on_the_results": {"notes": ["As cut, the slab has an electric field inside, from a polar cut or from charge that passes between its sides, and it wasn't relaxed. Another termination of this face needn't have one. Such a field tilts a slab's levels, and makes its energy depend on its thickness. So its figures are unreliable, and none is given as a value."], "on_the_method": {"known_error": "None applies, since it gives no value."}}, "run_times": {"this_property": ["The learned potential PET-OMat, first guess at the structure, which DFT may not use (24 atoms): 10 s on 4 vCPUs (AMD EPYC).", "The learned potential PET-OMat, screening and relaxations of candidate slabs, 5 runs: from 2.8 min (at most 128 atoms, 1 face) to 12 min (at most 128 atoms, 12 faces) on 16 vCPUs (AMD EPYC), summing to 28 min.", "r²SCAN single point, 17 runs: from 12 s (96 atoms, 4 k-points, cell with vacuum) to 7.4 min (120 atoms, 48 k-points, cell with vacuum) on 16 vCPUs, summing to 32 min.", "r²SCAN single point, 5 runs: from 15 s (24 atoms, 36 k-points) to 43 s (48 atoms, 4 k-points, cell with vacuum) on 4 vCPUs (Intel Xeon), summing to 2.8 min.", "r²SCAN relaxation in a fixed cell, 4 runs (cell with vacuum): from 35 s (48 atoms, 9 k-points, 6 steps) to 3.9 min (144 atoms, 6 k-points, 8 steps) on 16 vCPUs (Intel Xeon), summing to 8.7 min.", "r²SCAN single point with band energies, 2 runs (cell with vacuum): 2.0 min (72 atoms, 12 k-points, bands at 20 k-points) and 5.4 min (144 atoms, 8 k-points, bands at 17 k-points) on 16 vCPUs (Intel Xeon).", "r²SCAN single point with band energies, 2 runs (24 atoms, bands at 1 k-point): 11 s (3×3×3 k-mesh) and 12 s (36 k-points) on 4 vCPUs (Intel Xeon).", "HSE06 single point with band energies (24 atoms, 3×3×3 k-mesh, bands at 3 k-points): 15 s on 16 vCPUs (AMD EPYC).", "HSE06 single point, 2 runs (4 k-points, cell with vacuum): 67 s (96 atoms) and 68 s (48 atoms) on 16 vCPUs.", "Together these used 21 vCPU-hours.", "These runs were for 5 cuts of its faces together."]}}